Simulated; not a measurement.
{"property": "binding of a point defect to a dislocation", "host": "Al", "host_structure": "fcc", "dislocation": "1/2⟨110⟩ 60° dislocation", "burgers_vector": "1/2⟨110⟩, 2.84 Å long", "line": "⟨110⟩", "glide_plane": "{111}", "defect": "Ir in place of Al", "series": ["Substitutes for Al, and its vacancy, at the 1/2⟨110⟩ 60° dislocation in Al, by defect", "Ir in place of Al at the dislocations of Al, by dislocation", "Substitutional Ir at the 1/2⟨110⟩ 60° dislocation in fcc elements, by host"], "definition": "The defect's energy in the perfect crystal less that at its best place found at the core, each over the same cell without it, so that a positive value means attraction. The defect is defined by the atoms added and removed, and may take any shape.", "cell": "A periodic cell of 630 atoms, 8.5 Å long along the line, has two straight dislocations of opposite sign. Each lies 24 Å from the nearest other, and the cell was strained to cancel its mean normal stresses across the line, which leaves shear stresses of up to 0.4 GPa. Like dislocations repeat every 43 Å on a glide plane, which makes a split or spread core narrower than a lone one. One dislocation takes the defect.", "method": "Plane-wave PAW DFT in our DFT code, at 0 K, with no vibrations or spin–orbit coupling. Every run has a cutoff of 330 eV (the middle of its fade, and below the program's default for many elements) and Gaussian smearing of 0.25 eV. PBEsol relaxed the structures, at its own lattice. The values in r²SCAN and RPBE are single points on those, scaled to each one's own volume. Each supercell's energy follows our DFT code's search for lower electronic states, magnetic ones included. The reference is a perfect supercell of 243 atoms with the same length along the line. Forces are under 0.02 eV/Å, with the atoms over 11 Å across the line from the defect held, on a 1×1×2 k-mesh that is shifted by a quarter step. Half-shifted meshes of 2×2×7 and 3×3×7 in the two cells, run from the same moments with no new search, change PBEsol's binding by +0.10 eV, which is added to each method's value. They also decide between places within 0.08 eV.", "search": "At the core the learned potential PET-MAD made 39 relaxations, from unlike sites and from random leaps. DFT relaxed 5 structures: the lowest of those and some sites picked for their strain or bonding. The perfect crystal was searched likewise, with 1 in DFT.", "known_errors": "This kind of calculation narrowly missed its check against measurements. r²SCAN gave 9 of 13 bindings within a factor of 1.5 (median error 18%), while H in Al, N in Fe, O in Ta and Ag in Al were 36 to 70% too weak. Differences between like cases had 13 of 16 signs right, but a median error of 53%, where 50% was allowed. That covers only the hosts Al, Fe, Ni, Cu, Ag, Ta and W. In a test with embedded-atom potentials, this cell bound a vacancy 15% more strongly in Al and 26% more strongly in Cu than a cell over twice as wide. In 5 DFT repeats, a line at least half as long again changed the binding by 0.015 eV (3%) on average. In 11 random cases, a search twice as wide and from another seed changed none by over 0.03 eV (3%). On nine bindings in Al, Cu, Mo and W, eight of them in smaller cells, r²SCAN in VASP differed by 0.012 eV (2%) on average, and by at most 0.035 eV (9%). On 27 in Al, Nb and Ta it differed by 0.029 eV (4%) on average, and most for Fe, whose moments differed too: by 0.12 eV (14%) in Ta, and by 0.23 eV in Nb, where our DFT code found no binding. In 58 tests of r²SCAN, PBEsol and RPBE on small cells, these settings gave forces within 0.5% of those at 600 eV with the default cores.", "binding_energy_eV": {"PBEsol": 0.31, "r²SCAN": 0.29, "RPBE": 0.31}, "second_code": {"about": "r²SCAN single points on the same structures and k-points, in VASP at 520 eV with its own PAW files and from the same starting moments, without the finer meshes' correction.", "binding_eV": {"our DFT code": 0.2}}, "by_place": {"about": "PBEsol's binding at each unlike place that it relaxed, on the relaxations' mesh, plus the finer meshes' change of the best place's binding. So the other rows can be 0.1 eV off.", "columns": ["x from the core's middle (Å)", "y", "the clean site's volume (% over the crystal's)", "nearest atoms", "binding (eV)"], "rows": [[-2.6, -1.2, -2.3, "11 Al at 2.63–2.83 Å", 0.31], [-5.0, -1.1, -1.5, "11 Al at 2.64–2.81 Å", 0.26], [-1.9, -3.4, -2.6, "12 Al at 2.69–2.91 Å", 0.06], [6.2, -12.6, -0.1, "12 Al at 2.73–2.79 Å", 0.03, "between the dislocations"], [-3.2, 1.4, 8.2, "10 Al at 2.56–2.79 Å", -0.14]]}, "structures_in_PBEsol": {"about": "Of the main states. Atoms are given in Å from the guest, with z along the line, and at the core y normal to {111}. The crystal's nearest neighbours are 2.84 Å apart. A Löwdin charge depends on its basis, and suits only a comparison of the two places.", "clean_core": {"atoms_unlike_the_crystal's_by_common_neighbour_analysis_in_2.84_ang_of_line": {"hcp": 4, "other": 4}}, "at_the_core": {"ang_from_the_core's_middle": 2.9, "side": "the extra half-plane's (compressed)", "clean_site's_Voronoi_volume_percent_over_the_crystal's": -2.3, "nearest_atoms": "11 Al at 2.63–2.83 Å", "ang_off_its_site": 0.13, "host_atoms_that_moved_over_0.3_bonds": 0, "Lowdin_charge_e": 0.26, "moment_added_to_the_cell_muB": 0.0, "atoms": ["Ir 0.00 0.00 0.00", "Al -2.25 0.29 -1.31", "Al 2.25 0.18 1.36", "Al 2.25 0.17 -1.35", "Al -1.61 -2.10 -0.02", "Al -2.24 0.27 1.43", "Al 0.75 -2.20 1.33", "Al 0.03 2.37 -1.25", "Al 0.75 -2.21 -1.44", "Al -0.01 0.05 -2.77", "Al 0.03 2.37 1.47", "Al 0.00 0.03 2.82", "Al -2.72 2.66 0.15", "Al 3.16 -2.25 -0.12", "Al 2.95 2.55 0.16", "Al -1.65 -2.19 2.84", "Al -1.65 -2.19 -2.88"]}, "in_the_perfect_crystal": {"nearest_atoms": "12 Al at 2.76–2.78 Å", "ang_off_its_site": 0.0, "host_atoms_that_moved_over_0.3_bonds": 0, "Lowdin_charge_e": 0.28, "moment_added_to_the_cell_muB": 0.0, "atoms": ["Ir 0.00 0.00 0.00", "Al 0.79 -2.25 1.39", "Al -2.39 0.00 1.38", "Al -0.79 2.25 -1.39", "Al 2.39 0.00 -1.38", "Al -0.79 2.26 1.39", "Al 1.60 2.26 0.00", "Al 0.79 -2.26 -1.39", "Al -1.60 -2.26 0.00", "Al 2.40 0.00 1.39", "Al -2.40 0.00 -1.39", "Al 0.00 0.00 2.77", "Al 0.00 0.00 -2.78", "Al -1.65 -2.33 2.85", "Al 1.65 2.33 2.86", "Al 1.65 2.33 -2.86", "Al -1.65 -2.33 -2.86", "Al -3.30 2.33 0.00", "Al 3.30 -2.33 0.00"]}}, "run_times": ["PBEsol relaxation of the host alone in the dipole's cell, with a search for lower electronic states, in our DFT code (630 atoms): 513 s on 32 vCPUs (AMD EPYC).", "a search of a defect's sites and shapes, with the learned potential PET-MAD, 2 runs (243 to 630 atoms): 78 to 188 s each on 16 vCPUs (AMD EPYC, Intel Xeon).", "PBEsol relaxation of the defect in the dipole's cell, with a search for lower electronic states, in our DFT code, 5 runs (630 atoms): 37 to 38 s each on one H100.", "PBEsol single point of the host alone in the dipole's cell, on a finer mesh, in our DFT code (630 atoms): 22 s on one H100.", "PBEsol single point of the defect in the dipole's cell, on a finer mesh, in our DFT code, 2 runs (630 atoms): 26 s each on one H100.", "r²SCAN single point of the defect in the dipole's cell, with a search for lower electronic states, in our DFT code (630 atoms): 44 s on one H100.", "r²SCAN single point of the host alone in the dipole's cell, with a search for lower electronic states, in our DFT code (630 atoms): 591 s on 32 vCPUs (AMD EPYC).", "RPBE single point of the defect in the dipole's cell, with a search for lower electronic states, in our DFT code (630 atoms): 30 s on one H100.", "RPBE single point of the host alone in the dipole's cell, with a search for lower electronic states, in our DFT code (630 atoms): 409 s on 32 vCPUs (AMD EPYC).", "PBEsol relaxation of the host alone in the perfect supercell, with a search for lower electronic states, in our DFT code (243 atoms): 136 s on 8 vCPUs (AMD EPYC).", "PBEsol relaxation of the defect in the perfect supercell, with a search for lower electronic states, in our DFT code (243 atoms): 13 s on one H100.", "PBEsol single point of the host alone in the perfect supercell, on a finer mesh, in our DFT code (243 atoms): 67 s on 32 vCPUs (AMD EPYC).", "PBEsol single point of the defect in the perfect supercell, on a finer mesh, in our DFT code (243 atoms): 12 s on one H100.", "r²SCAN single point of the defect in the perfect supercell, with a search for lower electronic states, in our DFT code (243 atoms): 13 s on one H100.", "r²SCAN single point of the host alone in the perfect supercell, with a search for lower electronic states, in our DFT code (243 atoms): 176 s on 8 vCPUs (AMD EPYC).", "RPBE single point of the defect in the perfect supercell, with a search for lower electronic states, in our DFT code (243 atoms): 10 s on one H100.", "RPBE single point of the host alone in the perfect supercell, with a search for lower electronic states, in our DFT code (243 atoms): 156 s on 8 vCPUs (AMD EPYC)."]}